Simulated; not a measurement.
{"title": "Diffusion of Ge through Ni₂Si, as an interstitial", "series": ["Ge in silicides, between the sites", "Guests in Ni₂Si, between the sites"], "method": "Plane-wave PAW DFT in our DFT code, in a neutral periodic cell of the ideal crystal, of fixed size, at 0 K, with no zero-point energy or spin–orbit coupling. The learned potential PET-OMat-S 1.0 proposed starting structures, and gives none of the values. r²SCAN relaxed them with quicker settings: a 2×2×2 k-mesh, a smearing of 0.2 eV, coarser grids, larger cores for a host's late metals, and plane waves that fade out around 390 eV. r²SCAN's energies are single points at those structures, on a 7×7×6 mesh (interpolated from a coarser one) with that cutoff at 510 eV and a search for lower electronic and magnetic states, and are extrapolated from a smearing of 0.1 eV to none. PBEsol, RPBE and optB86b-vdW gave single points on the coarse mesh, with spin only where r²SCAN has moments and with those structures stretched to each one's own lattice, and take r²SCAN's correction for the mesh.", "search": "The potential found 37 forms and tried 99 paths between them. r²SCAN then made 33 relaxations, screened the saddles that could matter by single points, and made 29 climbing-image elastic bands, from bent starts. No saddle's vibrations were calculated. The search lets the guest push out a host atom that stays near, but adds no other defect to the ideal crystal. This is diffusion through the perfect lattice, while in a real film grain boundaries are often much faster.", "definitions": "The migration barrier is the highest saddle of the lowest path found on which the guest can travel without end, over the defect's lowest form. The highest saddle over the guest's own element is the solution energy plus the barrier. The guest comes from diamond-cubic Ge. A relaxation volume is by how much the defect would swell the crystal at a fixed shape (which the bulk modulus also assumes), and directions are on the conventional cell's three axes.", "known_errors": "Interstitials' barriers in compounds haven't been checked against measurements. In tests, a final mesh 1.6 times as dense moved 9 barriers by 0.01 eV on average (0.4% of their size, and 0.03 eV at most), and 21 vacancies' formation energies by 0.03 eV on average (1.4% of their size, and 0.13 eV at most). Cells of twice the size moved 14 barriers by 0.09 eV on average (3.0% of their size, and 0.39 eV at most), and 12 vacancies' formation energies by 0.07 eV on average (2.3% of their size, and 0.29 eV at most). VASP in our DFT code's place moved 7 barriers by 0.01 eV on average (0.3% of their size, and 0.02 eV at most), and 4 vacancies' formation energies by 0.01 eV on average (0.3% of their size, and 0.02 eV at most). The search can miss a lower path or form. Of 53 routes that a test searched again, twice as hard and with other potentials, 4 ended with a saddle or a resting form over 0.1 eV lower, and 2 with one that much higher, by up to 23% of the barrier. ", "host": {"name": "Ni₂Si", "structure": "Co₂Si type", "space_group": "Pnma (62)", "r²SCAN lattice constants, Å": [4.93, 3.698, 7.01], "r²SCAN bulk modulus, GPa": 219, "supercell": "96 sites, at least 10.19 Å from their images", "formation energy, eV per atom": {"r²SCAN": -0.53, "PBEsol": -0.62, "RPBE": -0.51, "optB86b-vdW": -0.54}, "r²SCAN mean Bader charges, e": {"Ni": -0.28, "Si": 0.56}, "r²SCAN chemical potentials, in eV from the pure elements'": {"Ni-rich": {"Ni": 0.0, "Si": -1.58}, "Si-rich": {"Ni": -0.79, "Si": 0.0}}}, "values": {"migration barrier, eV": {"r²SCAN": 1.14, "PBEsol": 1.21, "RPBE": 0.94, "optB86b-vdW": 1.0}, "solution energy, eV": {"r²SCAN": 4.29, "PBEsol": 4.07, "RPBE": 3.88, "optB86b-vdW": 4.02}, "highest saddle over the guest's own element, eV": {"r²SCAN": 5.44, "PBEsol": 5.27, "RPBE": 4.82, "optB86b-vdW": 5.02}, "directions": "That barrier is for travel along [0 1 0] or any equivalent.", "migration barrier in all three dimensions, eV": {"r²SCAN": 1.37, "PBEsol": 1.39, "RPBE": 1.15, "optB86b-vdW": 1.19}, "with the guest never resting on a host atom's site": {"lowest such form over the lowest of all, eV": {"r²SCAN": 0.44, "PBEsol": 0.41, "RPBE": 0.42, "optB86b-vdW": 0.42}, "migration barrier from that form, eV": {"r²SCAN": 0.7, "PBEsol": 0.79, "RPBE": 0.52, "optB86b-vdW": 0.58}}, "agreement": "r²SCAN, PBEsol, RPBE and optB86b-vdW put the migration barrier from 0.94 to 1.21 eV, a spread of 24% of r²SCAN's value."}, "rates": {"about": "Each is log₁₀ of a rate in s⁻¹, as ν exp(−E/kT) with that functional's energy. ν is 2.8 THz, the frequency in a sine-shaped well of the limiting hop's r²SCAN height, length and mass. That leaves out the entropy and the number of equivalent hops, which can add two or more decades, and an error of 0.1 eV is 0.75 decades at 400 °C.", "one interstitial's passages over the highest saddle": {"100 °C": {"r²SCAN": -3.0, "PBEsol": -3.8, "RPBE": -0.2, "optB86b-vdW": -1.1}, "400 °C": {"r²SCAN": 3.9, "PBEsol": 3.4, "RPBE": 5.4, "optB86b-vdW": 4.9}, "800 °C": {"r²SCAN": 7.1, "PBEsol": 6.8, "RPBE": 8.0, "optB86b-vdW": 7.7}}}, "the lowest form, in r²SCAN": {"form": "The guest is on a site of Si, 0.05 Å from its centre. Empty or shared site: Ni (3.3 Å from the guest). An atom of Si (2.7 Å from the guest) lies off the sites, 2.04 Å from an atom of Ni. An atom of Ni (4.4 Å from the guest) lies off the sites, 2.04 Å from an atom of Si.", "guest's nearest atoms' distances, Å": {"Ni": [2.32, 2.35, 2.35, 2.35, 2.36, 2.51, 2.53, 2.56, 2.56, 2.67], "Si": [2.73]}, "guest's Bader charge, e": 0.21, "guest's Bader volume, Å³": 12.1, "guest's moment, μB": 0.0, "relaxation volume, Å³": 21.0, "atoms around the guest (x y z from it, Å)": "Ni 0.21 0.00 2.31; Ni 1.27 -1.88 0.61; Ni 1.27 1.88 0.61; Ni -0.58 1.89 -1.28; Ni -0.58 -1.89 -1.28; Ni -2.50 0.00 -0.22; Ni 0.76 0.00 -2.42; Ni -1.22 1.89 1.24; Ni -1.22 -1.89 1.24; Ni 2.64 0.00 -0.41; Si -1.63 0.00 -2.19; Si -2.33 0.00 2.01; Si 2.50 0.00 1.89; Si 2.06 -1.83 -1.65; Si 2.06 1.83 -1.65"}, "the highest saddle, in r²SCAN": {"on a hop in which": "the guest moves 1.28 Å", "guest's nearest atoms' distances, Å": {"Ni": [2.17, 2.2, 2.22, 2.38, 2.4, 2.52], "Si": [2.25, 2.36]}, "guest's Bader charge, e": -0.15, "guest's Bader volume, Å³": 12.6, "guest's moment, μB": 0.0, "relaxation volume, Å³": 24.4, "atoms around the guest (x y z from it, Å)": "Ni 0.26 2.00 -0.80; Ni 1.69 -0.62 1.26; Ni -1.34 -0.57 -1.68; Si -1.71 -0.62 1.33; Si 1.91 -0.61 -1.25; Ni -0.38 1.26 1.98; Ni 0.32 -2.30 -0.61; Ni -2.16 1.28 0.09; Ni -0.31 -2.29 1.97; Ni 2.74 1.31 0.11; Si -0.69 1.37 -2.78; Ni -2.20 -2.42 0.13; Si 1.92 1.31 2.44; Ni 0.69 -0.52 -3.29; Si -0.98 3.20 0.76"}, "path": {"about": "Energies here are r²SCAN's with the quicker settings, over form A, which is the lowest with the final ones. These hops can be repeated without end, and each round advances the guest by 3.7 Å along [0 1 0] on average.", "forms": {"A": {"energy, eV": 0.0, "form": "The guest is on a site of Si, 0.05 Å from its centre. Empty or shared site: Ni (3.3 Å from the guest). An atom of Si (2.7 Å from the guest) lies off the sites, 2.04 Å from an atom of Ni. An atom of Ni (4.4 Å from the guest) lies off the sites, 2.04 Å from an atom of Si."}, "B": {"energy, eV": 0.45, "form": "The guest is on a site of Ni, 0.68 Å from its centre. Empty or shared site: Ni (3.2 Å from the guest). An atom of Ni (2.1 Å from the guest) lies off the sites, 2.07 Å from an atom of Si. An atom of Ni (3.8 Å from the guest) lies off the sites, 2.11 Å from an atom of Si."}, "C": {"energy, eV": 1.02, "form": "The guest lies off the sites, 1.05 Å from the nearest. Empty or shared sites: Ni (1.1 Å from the guest), Si (1.5 Å from the guest). An atom of Ni (2.1 Å from the guest) lies off the sites, 2.07 Å from an atom of Si. An atom of Si (2.3 Å from the guest) lies off the sites, 2.12 Å from an atom of Ni."}, "D": {"energy, eV": 0.96, "form": "The guest lies off the sites, 0.92 Å from the nearest. Empty or shared site: Si (0.9 Å from the guest). An atom of Si (2.2 Å from the guest) lies off the sites, 2.05 Å from an atom of Ni."}}, "hops": [{"from": "B", "to": "C", "in which": "an atom of Ni moves 1.56 Å and the guest moves 1.3 Å", "top, eV": 1.08}, {"from": "C", "to": "D", "in which": "the guest moves 1.28 Å", "top, eV": 1.16}, {"from": "D", "to": "C", "in which": "the guest moves 1.28 Å", "top, eV": 1.16}, {"from": "C", "to": "B", "in which": "an atom of Ni moves 1.56 Å and the guest moves 1.3 Å", "top, eV": 1.08}]}, "run_times": ["r²SCAN relaxation of the perfect supercell, in our DFT code (96 atoms): 31 s on 16 vCPUs (AMD EPYC).", "r²SCAN single points at the full cutoff, on the fine mesh with a search for lower electronic states, and on the coarse mesh, in our DFT code, 11 runs (96 to 97 atoms): 29 to 35 s each on one H100.", "single points in PBEsol, RPBE, optB86b-vdW, in our DFT code, 2 runs (96 to 97 atoms): 16 to 46 s each on one H100.", "relaxations of a reference crystal or molecule in each functional, in our DFT code, 8 runs (1 to 12 atoms): 6 to 52 s each on 8 vCPUs (AMD EPYC).", "a search for forms and paths with the learned potential PET-OMat-S 1.0, which only proposes structures (97 atoms): 1,109 s on 8 vCPUs (AMD EPYC).", "a stretch of the search for the lowest path, which is many r²SCAN relaxations and elastic bands, in our DFT code (97 atoms): 522 s on one H100."]}